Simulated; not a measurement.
{"formula": "CsRa2Nb3O10", "space_group": "P4/mmm", "property": "Bader charges", "method": {"name": "r²SCAN, with Bader's analysis of the density", "program": "our DFT code", "known_error": "In our tests on over 100 crystals, our DFT code's and VASP's mean charges of an element differed by 0.01 e in the median, and by about 0.3 e at most, in perchlorates, where our DFT code's match a calculation with all the electrons."}, "notes": ["Sites are numbered by element in the order of the structure's list, and are given only where an element's atoms differ by 0.05 e or more.", "A Bader charge is not an oxidation state: in a salt it's usually smaller, and in an alloy it also counts how the atoms share the space.", "Our own script averages the atoms' charges, and gives any maximum of the density on a bond between two like atoms of a non-metal or metalloid to those atoms.", "The values leave out spin–orbit coupling.", "The remaining notes are on the crystal's structure and ground state.", "Nearly all the compounds of Ra from which the hull is built are copies of like elements' compounds, so a missing competing phase is likelier than usual.", "The gap in r²SCAN is typically 20 to 30% too narrow, by our tests.", "With spin–orbit coupling a gap in r²SCAN is usually too narrow, so it needn't be nearer the real one than the gap without."], "structure": {"cell": {"a": 3.983, "c": 16.223}, "sites": [["Cs", "1a", 0, 0, 0], ["Ra", "2g", 0, 0, 0.3557], ["Nb", "1d", 0.5, 0.5, 0.5], ["Nb", "2h", 0.5, 0.5, 0.2032], ["O", "2e", 0, 0.5, 0.5], ["O", "2h", 0.5, 0.5, 0.0955], ["O", "2h", 0.5, 0.5, 0.3785], ["O", "4i", 0, 0.5, 0.2281]], "relaxed_in": "r²SCAN", "starting_structure": "a guess, made by putting other elements into another crystal's structure, with its cell estimated from like compounds, by learned potentials and a fit to DFT's volumes"}, "values": {"mean_charges_e": {"Cs": 0.91, "Ra": 1.63, "Nb": 2.8, "O": -1.26}, "charges_of_unlike_sites_e": {"Nb1": 2.85, "Nb2": 2.77, "O1": -1.3, "O2": -1.07, "O3": -1.34, "O4": -1.29}, "mean_basin_volumes_Å3": {"Cs": 34.9, "Ra": 23.6, "Nb": 9.7, "O": 14.6}}, "ground_state": {"method": "r²SCAN", "program": "our DFT code", "energy_above_hull_meV_per_atom": 9, "magnetic_order": "none"}, "run_times": {"this_property": ["Our DFT code, r²SCAN single point with Bader charges (16 atoms, 196 k-points): 33 s on 4 vCPUs (Intel Xeon)."]}}